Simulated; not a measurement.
{"material": "Fdd2 Ag₂O₃(010) on P4₁2₁2 MgAs₄(101)", "family": "junctions of semiconductors and insulators", "design": {"substrate": "MgAs4", "film": "Ag2O3", "fit": 1}, "method": "One abrupt interface between two stoichiometric slabs in vacuum, at 0 K, with the film strained to the substrate. Indices are on the axes of each space group's standard setting. Each crystal was relaxed beforehand in r²SCAN+rVV10 in VASP. The learned potential PET-MAD ranked its faces and endings, and with D3 chose the arrangement, and but for magnetic metals and some other magnets set the film's thinning and inner displacements and each slab's far face, which DFT holds as they are. r²SCAN+rVV10 in our DFT code (PAW, 480 eV, dipole correction) relaxed up to 6 Å on each side of the interface, and the same atoms of each slab alone, for up to three pairs of endings. The values are those of the pair with the highest work of separation less the cost of its two cuts, which is the potential's less what the bare slabs gain in DFT. Band edges are those of the unstrained bulk crystals in HSE06, plus any spin–orbit shift from r²SCAN in VASP, lined up by the atoms' potentials in each slab's middle, and followed to the interface along any field there.", "check_against_measurements": {"summary": "The valence offsets were compared with published measurements on 103 pairs, whatever face was measured, and the conduction offsets on 40, many of them derived from measured gaps. They were 0.91 and 0.93 eV off (root mean square). Half of the valence offsets were within 0.38 eV, but 19 missed by over 1 eV, and the worst by 3.9 eV. Sorted afterwards, those with a face that is said to be made neutral by a partly filled plane, or with a warning of a field, did no better than predicting no change, and those with a gap of over 6 eV were about 1.2 eV off. The work and the dipole are unchecked. About a fifth of the library was added after this comparison: most of its magnets, ordered alloys and semimetals, every crystal of over 24 atoms, and those with Pr, Nd or a noble gas.", "properties": {"valence offset": {"bar": "missed, with a mean error in a change of 0.92 eV, against a bar of 0.35 and 1.76 for predicting no change", "least_change_taken_as_resolved": "0.95 eV"}, "conduction offset": {"bar": "missed, with a mean error in a change of 0.70 eV, against a bar of 0.35 and 1.42 for predicting no change", "least_change_taken_as_resolved": "0.95 eV"}}}, "known_limit": "Our DFT code often warns that a k-mesh, which is shifted off Γ, lacks the crystal's symmetry. For 107 bulk crystals with that warning, the HSE06 gaps were within 0.1 eV of VASP's. Its effect on the slabs is untested.", "warnings": ["Nothing tests how far the two crystals would react in time, or whether this interface could be grown. Other faces, endings or oxygen contents can give very different values."], "caution": "Some of these results are doubtful; see the notes after them.", "substrate": {"formula": "MgAs4", "space_group": "P4_12_12", "lattice_lengths_A": [5.401, 5.401, 15.846], "face": "(101)", "cells_in_the_ending": 1, "outer_planes_before_relaxing": "As, Mg at 0.9 Å, MgAs at 1.3 Å, As₂ at 1.7 Å (the cut goes through a plane of MgAs₂, and leaves it partly filled, with As)", "on_the_relaxed_bare_face": "each element's outermost atom lies at a depth of 0.0 Å for As and 0.8 Å for Mg", "hse06_gap_eV": 1.4, "r2scan_rvv10_gap_without_spin_orbit_coupling_eV": 1.08, "spin_orbit_coupling_included": true, "bare_ionisation_energy_eV": 4.84, "bare_electron_affinity_eV": 3.44}, "film": {"formula": "Ag2O3", "space_group": "Fdd2", "lattice_lengths_A": [10.478, 12.9, 3.621], "face": "(010)", "cells_in_the_ending": 1, "outer_planes_before_relaxing": "O, Ag at 0.5 Å, O at 1.1 Å, Ag at 1.7 Å", "on_the_relaxed_bare_face": "each element's outermost atom lies at a depth of 0.0 Å for O and 0.4 Å for Ag", "note": "The lattice lengths are the unstrained crystal's, and the bare levels the strained film's.", "hse06_gap_eV": 1.7, "r2scan_rvv10_gap_without_spin_orbit_coupling_eV": 0.71, "spin_orbit_coupling_included": true, "bare_ionisation_energy_eV": 7.57, "bare_electron_affinity_eV": 5.87}, "fit": "5 cells of Ag₂O₃(010) on 1 of MgAs₄(101), with [101] along [010], in 90.4 Å² and 275 atoms; the film is strained by −1.3% and −3.4% in the plane and +2.2% along its normal", "values": {"valence_offset_eV": -1.23, "conduction_offset_eV": -0.93, "work_of_separation_J_per_m2": 4.7, "shortest_distance_across_A": 1.67, "interface_dipole_eV": 1.5, "alignment": "staggered (type II), with the lower conduction edge in Ag₂O₃ and the higher valence edge in MgAs₄"}, "standard_errors": {"valence_offset_eV": 0.06, "conduction_offset_eV": 0.06, "interface_dipole_eV": 0.06}, "definitions": {"valence_offset_eV": "The film's valence edge less the substrate's.", "conduction_offset_eV": "The film's conduction edge less the substrate's.", "work_of_separation_J_per_m2": "The energy to part the interface into two relaxed slabs, with the film still strained.", "shortest_distance_across_A": "The shortest distance between an atom of the substrate and one of the film.", "interface_dipole_eV": "How far joining raises the film's levels against the substrate's, from where a common vacuum level puts them.", "standard_errors": "Rough allowances for tied endings, a field in a slab, charge in r²SCAN's bands or a semimetal's gap on the k-mesh. They aren't statistical, and leave out the method's own error."}, "search": ["the learned potential PET-MAD, with D3's dispersion, relaxed 96 placings of 3 pairs of endings, and has a work of separation of 4.74 J/m² for this one", "MgAs₄ ends, before relaxing and in one cell of its face, in As, Mg at 0.9 Å, MgAs at 1.3 Å, As₂ at 1.7 Å (the cut goes through a plane of MgAs₂, and leaves it partly filled, with As)", "Ag₂O₃ ends, before relaxing and in one cell of its face, in O, Ag at 0.5 Å, O at 1.1 Å, Ag at 1.7 Å"], "other_endings": ["in the same DFT with MgAs₄ ending in Mg, As₂ at 1.0 Å, MgAs₂ at 1.4 Å, As₂ at 2.3 Å, which ranks 1.12 J/m² behind: valence offset −1.05 eV, conduction offset −0.75 eV, dipole +1.49 eV and work of separation 3.56 J/m², with a bare ionisation energy of 5.04 eV for MgAs₄ and O–As nearest across (its joined cell's furthest atom, of O, moved 2.41 Å; less sure, for a field in a slab, next to no gap in the joined cell, states deep in a bare slab's gap, a rearranged joined cell and the start of a reaction or of mixing)", "in the same DFT with MgAs₄ ending in Mg, As at 0.4 Å, Mg at 1.3 Å, As at 1.6 Å (the cut goes through a plane of MgAs₂, and leaves it partly filled, with As), which ranks 1.37 J/m² behind: valence offset −0.95 eV, conduction offset −0.66 eV, dipole +1.43 eV and work of separation 3.27 J/m², with a bare ionisation energy of 5.18 eV for MgAs₄ and O–As nearest across (its joined cell's furthest atom, of Mg, moved 1.99 Å; less sure, for a field in a slab, next to no gap in the joined cell, states deep in a bare slab's gap, a rearranged joined cell and the start of a reaction or of mixing)"], "bonding": "shortest distance across 1.67 Å (O–As, the film's atom first); contacts within 1.17 times their covalent radii and 0.7 Å of both atoms' shortest: O–As 11.1 per nm² at 1.67–1.89 Å, O–Mg 8.8 per nm² at 1.97–2.16 Å", "structure": {"cell_A": [[5.401, 0.0, 0.0], [0.0, 16.741, 0.0], [0.0, 0.0, 61.44]], "symbols": "As Mg As Mg As As As As As As As As As As As As Mg As As Mg Mg As As Mg As As As As As As As As As As As As Mg As As Mg Mg As As Mg As As As As As As As As As As As As Mg As As Mg Mg As As Mg As As As As As As As As As As As As Mg As As Mg Mg As As Mg As As As As As As As As As As As As Mg As Mg As O Ag O Ag O O Ag O Ag O O Ag O Ag O O Ag O Ag O O Ag O Ag O O Ag O Ag O O Ag O Ag O O Ag O Ag O O Ag O Ag O O Ag O Ag O O Ag O Ag O O Ag O Ag O O Ag O Ag O O Ag O Ag O O Ag O Ag O O Ag O Ag O O Ag O Ag O O Ag O Ag O O Ag O Ag O O Ag O Ag O O Ag O Ag O O Ag O Ag O O Ag O Ag O O Ag O Ag O O Ag O Ag O O Ag O Ag O O Ag O Ag O O Ag O Ag O O Ag O Ag O O Ag O Ag O O Ag O Ag O O Ag O Ag O O Ag O Ag O O Ag O Ag O O Ag O Ag O", "substrate_atoms": 100, "positions_from_the_learned_potential_A": [[3.87, 11.19, 6.64], [3.46, 13.55, 7.5], [1.8, 9.97, 7.23], [1.84, 5.09, 8.3], [4.97, 15.62, 7.7], [3.46, 7.03, 7.59], [3.13, 0.37, 8.32], [0.05, 11.12, 8.59], [1.46, 13.09, 9.13], [2.59, 8.68, 9.15], [5.03, 6.16, 9.21], [4.63, 2.12, 9.08], [2.72, 3.31, 9.87], [0.23, 15.0, 9.96], [0.66, 7.94, 10.48], [2.19, 16.36, 10.49], [4.37, 10.05, 10.85], [3.65, 5.22, 11.03], [2.76, 12.34, 11.07], [0.92, 1.87, 11.25], [3.71, 14.77, 12.06], [0.12, 4.32, 12.21], [0.95, 11.47, 12.44], [1.63, 6.55, 12.61], [4.86, 0.36, 12.86], [3.24, 8.73, 12.86], [3.06, 1.87, 13.47], [5.28, 13.22, 13.75], [1.75, 14.67, 14.2], [2.34, 10.5, 14.24], [5.04, 7.9, 14.27], [4.45, 3.73, 14.31], [2.58, 5.19, 14.76], [0.36, 16.54, 15.04], [0.54, 9.68, 15.65], [2.16, 1.31, 15.65], [4.33, 11.86, 15.9], [3.65, 6.94, 16.07], [2.82, 14.09, 16.3], [1.07, 3.67, 16.44], [3.77, 16.48, 17.18], [0.12, 6.06, 17.32], [0.95, 13.21, 17.55], [1.63, 8.29, 17.72], [4.86, 2.1, 17.97], [3.24, 10.47, 17.97], [3.06, 3.61, 18.59], [5.28, 14.96, 18.86], [1.75, 16.42, 19.31], [2.34, 12.24, 19.35], [5.04, 9.65, 19.38], [4.45, 5.48, 19.42], [2.58, 6.93, 19.88], [0.36, 1.54, 20.15], [0.54, 11.42, 20.76], [2.16, 3.05, 20.76], [4.33, 13.6, 21.02], [3.65, 8.68, 21.18], [2.82, 15.83, 21.41], [1.07, 5.41, 21.55], [3.77, 1.48, 22.29], [0.12, 7.81, 22.43], [0.95, 14.95, 22.66], [1.63, 10.03, 22.83], [4.86, 3.84, 23.08], [3.24, 12.21, 23.08], [3.06, 5.36, 23.7], [5.28, 16.7, 23.97], [1.75, 1.42, 24.42], [2.34, 13.99, 24.46], [5.04, 11.39, 24.49], [4.45, 7.22, 24.54], [2.58, 8.68, 24.99], [0.36, 3.28, 25.26], [0.54, 13.16, 25.87], [2.16, 4.79, 25.87], [4.33, 15.34, 26.13], [3.65, 10.43, 26.3], [2.93, 0.84, 26.49], [1.02, 7.17, 26.59], [3.81, 3.23, 27.48], [5.35, 9.46, 27.62], [1.17, 0.07, 27.94], [1.53, 11.7, 27.94], [4.99, 5.57, 28.16], [3.26, 14.07, 28.35], [3.01, 6.89, 28.53], [0.3, 2.01, 29.13], [2.22, 3.34, 29.69], [2.61, 15.88, 29.74], [4.66, 12.55, 29.64], [4.05, 8.83, 29.67], [1.98, 10.09, 30.07], [1.31, 5.61, 29.97], [5.14, 0.25, 31.11], [4.18, 6.53, 32.0], [3.82, 3.28, 32.41], [3.02, 11.82, 31.44], [0.04, 9.65, 32.74], [0.3, 13.14, 31.73], [1.96, 14.4, 54.8], [1.21, 16.2, 54.39], [4.77, 14.67, 54.14], [3.09, 14.0, 53.2], [2.5, 16.46, 52.56], [4.13, 13.22, 51.59], [1.59, 0.67, 51.08], [2.19, 14.83, 50.42], [4.16, 16.54, 49.85], [0.72, 1.37, 49.39], [2.88, 16.44, 48.25], [1.96, 1.47, 47.78], [4.33, 13.16, 47.17], [3.72, 15.77, 46.54], [1.96, 14.88, 46.07], [4.66, 14.88, 44.96], [1.02, 15.76, 44.5], [2.71, 16.51, 43.86], [3.58, 14.86, 43.26], [0.18, 16.44, 42.79], [2.34, 14.77, 41.65], [1.42, 16.53, 41.19], [4.87, 14.84, 40.58], [3.18, 14.09, 39.94], [2.5, 16.56, 39.48], [4.12, 13.21, 38.37], [1.59, 0.68, 37.87], [2.2, 14.9, 37.24], [4.18, 16.48, 36.56], [0.89, 1.39, 36.1], [3.24, 16.56, 34.73], [2.87, 2.14, 35.1], [5.14, 14.21, 32.85], [3.09, 15.57, 32.68], [2.01, 13.41, 31.35], [0.88, 11.05, 54.8], [0.13, 12.86, 54.39], [3.69, 11.33, 54.14], [2.01, 10.65, 53.2], [1.42, 13.11, 52.56], [3.05, 9.87, 51.59], [0.51, 14.06, 51.08], [1.11, 11.48, 50.42], [3.08, 13.19, 49.85], [5.04, 14.77, 49.39], [1.8, 13.09, 48.25], [0.88, 14.86, 47.78], [3.25, 9.81, 47.17], [2.64, 12.42, 46.54], [0.88, 11.53, 46.07], [3.58, 11.53, 44.96], [5.34, 12.41, 44.5], [1.63, 13.16, 43.86], [2.5, 11.51, 43.26], [4.5, 13.09, 42.79], [1.26, 11.42, 41.65], [0.34, 13.18, 41.19], [3.79, 11.49, 40.58], [2.1, 10.75, 39.94], [1.42, 13.21, 39.48], [3.04, 9.86, 38.37], [0.49, 14.11, 37.89], [1.09, 11.56, 37.2], [3.06, 13.24, 36.64], [5.11, 14.75, 36.08], [2.25, 13.32, 34.77], [1.4, 15.63, 35.1], [3.72, 9.57, 33.66], [2.96, 11.5, 34.0], [0.41, 11.58, 32.33], [5.2, 7.71, 54.8], [4.45, 9.51, 54.39], [2.61, 7.98, 54.14], [0.93, 7.3, 53.2], [0.34, 9.76, 52.56], [1.97, 6.52, 51.59], [4.83, 10.72, 51.08], [0.03, 8.14, 50.42], [2.0, 9.84, 49.85], [3.96, 11.42, 49.39], [0.72, 9.74, 48.25], [5.2, 11.51, 47.78], [2.17, 6.47, 47.17], [1.56, 9.07, 46.54], [5.2, 8.19, 46.07], [2.5, 8.19, 44.96], [4.26, 9.07, 44.5], [0.55, 9.81, 43.86], [1.42, 8.16, 43.26], [3.42, 9.74, 42.79], [0.18, 8.07, 41.65], [4.66, 9.84, 41.19], [2.71, 8.14, 40.58], [1.02, 7.4, 39.94], [0.34, 9.86, 39.48], [1.96, 6.51, 38.37], [4.79, 10.81, 37.91], [0.03, 8.21, 37.09], [1.95, 9.89, 36.6], [3.97, 11.51, 36.14], [0.92, 9.74, 34.64], [0.25, 12.49, 35.06], [3.14, 6.2, 33.44], [1.92, 7.93, 33.87], [0.08, 7.63, 32.39], [4.12, 4.36, 54.8], [3.37, 6.16, 54.39], [1.53, 4.63, 54.14], [5.25, 3.95, 53.2], [4.66, 6.42, 52.56], [0.89, 3.17, 51.59], [3.75, 7.37, 51.08], [4.35, 4.79, 50.42], [0.92, 6.49, 49.85], [2.88, 8.07, 49.39], [5.04, 6.4, 48.25], [4.12, 8.16, 47.78], [1.09, 3.12, 47.17], [0.48, 5.72, 46.54], [4.12, 4.84, 46.07], [1.42, 4.84, 44.96], [3.18, 5.72, 44.5], [4.87, 6.46, 43.86], [0.34, 4.81, 43.26], [2.34, 6.4, 42.79], [4.5, 4.72, 41.65], [3.58, 6.49, 41.19], [1.63, 4.79, 40.58], [5.34, 4.05, 39.94], [4.66, 6.51, 39.48], [0.88, 3.16, 38.37], [3.71, 7.44, 37.94], [4.39, 4.82, 37.1], [0.97, 6.47, 36.64], [2.91, 8.13, 36.1], [0.09, 6.41, 34.85], [4.6, 8.91, 35.34], [2.22, 3.1, 33.42], [1.05, 4.81, 33.73], [4.9, 4.9, 31.93], [3.04, 1.01, 54.8], [2.29, 2.81, 54.39], [0.45, 1.28, 54.14], [4.17, 0.6, 53.2], [3.58, 3.07, 52.56], [5.21, 16.56, 51.59], [2.67, 4.02, 51.08], [3.27, 1.44, 50.42], [5.24, 3.15, 49.85], [1.8, 4.72, 49.39], [3.96, 3.05, 48.25], [3.04, 4.81, 47.78], [0.01, 16.51, 47.17], [4.8, 2.37, 46.54], [3.04, 1.49, 46.07], [0.34, 1.49, 44.96], [2.1, 2.37, 44.5], [3.79, 3.12, 43.86], [4.66, 1.46, 43.26], [1.26, 3.05, 42.79], [3.42, 1.37, 41.65], [2.5, 3.14, 41.19], [0.55, 1.44, 40.58], [4.26, 0.7, 39.94], [3.58, 3.16, 39.48], [5.2, 16.56, 38.37], [2.67, 4.03, 37.9], [3.27, 1.47, 37.03], [5.38, 3.13, 36.56], [1.95, 4.76, 36.07], [4.74, 3.25, 34.61], [3.72, 5.54, 35.28], [1.11, 0.07, 32.17], [0.58, 1.55, 33.73], [4.19, 1.41, 31.99]], "relaxed_positions_A": [[3.87, 11.19, 6.64], [3.46, 13.55, 7.5], [1.8, 9.97, 7.23], [1.84, 5.09, 8.3], [4.97, 15.62, 7.7], [3.46, 7.03, 7.59], [3.13, 0.37, 8.32], [0.05, 11.12, 8.59], [1.46, 13.09, 9.13], [2.59, 8.68, 9.15], [5.03, 6.16, 9.21], [4.63, 2.12, 9.08], [2.72, 3.31, 9.87], [0.23, 15.0, 9.96], [0.66, 7.94, 10.48], [2.19, 16.36, 10.49], [4.37, 10.05, 10.85], [3.65, 5.22, 11.03], [2.76, 12.34, 11.07], [0.92, 1.87, 11.25], [3.71, 14.77, 12.06], [0.12, 4.32, 12.21], [0.95, 11.47, 12.44], [1.63, 6.55, 12.61], [4.86, 0.36, 12.86], [3.24, 8.73, 12.86], [3.06, 1.87, 13.47], [5.28, 13.22, 13.75], [1.75, 14.67, 14.2], [2.34, 10.5, 14.24], [5.04, 7.9, 14.27], [4.45, 3.73, 14.31], [2.58, 5.19, 14.76], [0.36, 16.54, 15.04], [0.54, 9.68, 15.65], [2.16, 1.31, 15.65], [4.33, 11.86, 15.9], [3.65, 6.94, 16.07], [2.82, 14.09, 16.3], [1.07, 3.67, 16.44], [3.77, 16.48, 17.18], [0.12, 6.06, 17.32], [0.95, 13.21, 17.55], [1.63, 8.29, 17.72], [4.86, 2.1, 17.97], [3.24, 10.47, 17.97], [3.06, 3.61, 18.59], [5.28, 14.96, 18.86], [1.75, 16.42, 19.31], [2.34, 12.24, 19.35], [5.04, 9.65, 19.38], [4.45, 5.48, 19.42], [2.58, 6.93, 19.88], [0.36, 1.54, 20.15], [0.54, 11.42, 20.76], [2.16, 3.05, 20.76], [4.33, 13.6, 21.02], [3.65, 8.68, 21.18], [2.82, 15.83, 21.41], [1.07, 5.41, 21.55], [3.77, 1.48, 22.29], [0.12, 7.81, 22.43], [0.95, 14.95, 22.66], [1.63, 10.03, 22.83], [4.86, 3.84, 23.08], [3.24, 12.21, 23.08], [3.06, 5.36, 23.7], [5.28, 16.7, 23.97], [1.75, 1.42, 24.42], [2.34, 13.99, 24.46], [5.04, 11.39, 24.49], [4.45, 7.22, 24.54], [2.58, 8.68, 24.99], [0.36, 3.28, 25.26], [0.54, 13.16, 25.87], [2.16, 4.79, 25.87], [4.33, 15.34, 26.13], [3.65, 10.43, 26.3], [3.01, 0.9, 26.49], [1.05, 7.19, 26.59], [3.8, 3.35, 27.45], [5.42, 9.53, 27.61], [1.22, 0.2, 27.91], [1.65, 11.79, 27.9], [5.07, 5.62, 28.18], [3.16, 14.15, 28.46], [3.09, 6.95, 28.57], [0.46, 2.29, 28.93], [2.36, 3.45, 29.8], [2.19, 15.99, 30.0], [4.64, 12.69, 29.62], [4.13, 8.93, 29.64], [2.02, 10.1, 29.98], [1.39, 5.71, 30.02], [4.66, 0.67, 30.47], [4.2, 6.37, 31.95], [3.83, 3.16, 32.7], [3.11, 11.74, 31.4], [0.01, 9.54, 32.66], [0.41, 13.08, 31.77], [1.96, 14.42, 54.83], [1.21, 16.22, 54.42], [4.77, 14.69, 54.17], [3.09, 14.01, 53.24], [2.51, 16.47, 52.59], [4.14, 13.23, 51.62], [1.59, 0.69, 51.11], [2.19, 14.85, 50.45], [4.16, 16.55, 49.88], [0.72, 1.39, 49.42], [2.88, 16.45, 48.28], [1.96, 1.48, 47.81], [4.33, 13.18, 47.2], [3.72, 15.78, 46.57], [1.96, 14.9, 46.1], [4.66, 14.9, 45.0], [1.02, 15.78, 44.53], [2.71, 16.52, 43.89], [3.58, 14.87, 43.29], [0.18, 16.45, 42.82], [2.34, 14.78, 41.68], [1.42, 16.55, 41.22], [4.87, 14.85, 40.61], [3.18, 14.11, 39.97], [2.5, 16.57, 39.51], [4.12, 13.22, 38.4], [1.58, 0.69, 37.9], [2.21, 14.86, 37.28], [4.2, 16.47, 36.6], [0.87, 1.39, 36.04], [3.4, 16.51, 34.73], [2.65, 2.17, 35.24], [5.41, 14.03, 33.08], [3.27, 14.82, 33.23], [2.15, 13.33, 31.46], [0.88, 11.07, 54.83], [0.13, 12.87, 54.42], [3.69, 11.34, 54.17], [2.01, 10.66, 53.24], [1.43, 13.13, 52.59], [3.06, 9.88, 51.62], [0.51, 14.08, 51.11], [1.11, 11.5, 50.45], [3.08, 13.2, 49.88], [5.04, 14.78, 49.42], [1.8, 13.11, 48.28], [0.88, 14.87, 47.81], [3.25, 9.83, 47.2], [2.64, 12.43, 46.57], [0.88, 11.55, 46.1], [3.58, 11.55, 45.0], [5.34, 12.43, 44.53], [1.63, 13.17, 43.89], [2.5, 11.52, 43.29], [4.5, 13.11, 42.82], [1.26, 11.43, 41.68], [0.34, 13.2, 41.22], [3.79, 11.5, 40.61], [2.1, 10.76, 39.97], [1.42, 13.22, 39.51], [3.04, 9.87, 38.4], [0.5, 14.09, 37.93], [1.06, 11.54, 37.14], [3.1, 13.2, 36.68], [5.17, 14.78, 36.15], [2.32, 13.24, 34.81], [1.5, 15.65, 35.16], [3.69, 9.49, 33.61], [2.96, 11.4, 34.03], [0.47, 11.43, 32.23], [5.2, 7.72, 54.83], [4.45, 9.52, 54.42], [2.61, 7.99, 54.17], [0.93, 7.31, 53.24], [0.35, 9.78, 52.59], [1.98, 6.53, 51.62], [4.83, 10.73, 51.11], [0.03, 8.15, 50.45], [2.0, 9.86, 49.88], [3.96, 11.43, 49.42], [0.72, 9.76, 48.28], [5.2, 11.52, 47.81], [2.17, 6.48, 47.2], [1.56, 9.08, 46.57], [5.2, 8.2, 46.1], [2.5, 8.2, 45.0], [4.26, 9.08, 44.53], [0.55, 9.83, 43.89], [1.42, 8.17, 43.29], [3.42, 9.76, 42.82], [0.18, 8.08, 41.68], [4.66, 9.85, 41.22], [2.71, 8.15, 40.61], [1.02, 7.41, 39.97], [0.34, 9.87, 39.51], [1.96, 6.53, 38.4], [4.79, 10.78, 37.92], [0.02, 8.2, 37.09], [1.96, 9.86, 36.61], [3.99, 11.47, 36.18], [0.92, 9.62, 34.61], [0.24, 12.52, 35.05], [3.11, 6.21, 33.36], [1.92, 7.89, 33.83], [0.03, 7.55, 32.33], [4.12, 4.37, 54.83], [3.37, 6.17, 54.42], [1.53, 4.64, 54.17], [5.25, 3.97, 53.24], [4.67, 6.43, 52.59], [0.9, 3.19, 51.62], [3.75, 7.38, 51.11], [4.35, 4.8, 50.45], [0.92, 6.51, 49.88], [2.88, 8.08, 49.42], [5.04, 6.41, 48.28], [4.12, 8.18, 47.81], [1.09, 3.13, 47.2], [0.48, 5.74, 46.57], [4.12, 4.85, 46.1], [1.42, 4.85, 45.0], [3.18, 5.73, 44.53], [4.87, 6.48, 43.89], [0.34, 4.83, 43.29], [2.34, 6.41, 42.82], [4.5, 4.74, 41.68], [3.58, 6.5, 41.22], [1.63, 4.81, 40.61], [5.34, 4.06, 39.97], [4.66, 6.53, 39.51], [0.88, 3.18, 38.4], [3.72, 7.42, 37.95], [4.37, 4.81, 37.14], [0.99, 6.47, 36.65], [2.92, 8.12, 36.16], [0.26, 6.38, 34.81], [4.6, 8.87, 35.32], [2.02, 2.78, 33.43], [1.02, 4.59, 33.85], [4.89, 4.77, 32.13], [3.04, 1.02, 54.83], [2.29, 2.83, 54.42], [0.45, 1.3, 54.17], [4.17, 0.62, 53.24], [3.59, 3.08, 52.59], [5.22, 16.58, 51.62], [2.67, 4.03, 51.11], [3.27, 1.45, 50.45], [5.24, 3.16, 49.88], [1.8, 4.74, 49.42], [3.96, 3.06, 48.28], [3.04, 4.83, 47.81], [0.01, 16.52, 47.2], [4.8, 2.39, 46.57], [3.04, 1.5, 46.1], [0.34, 1.5, 45.0], [2.1, 2.38, 44.53], [3.79, 3.13, 43.89], [4.67, 1.48, 43.29], [1.26, 3.06, 42.82], [3.42, 1.39, 41.68], [2.5, 3.15, 41.22], [0.55, 1.46, 40.61], [4.26, 0.71, 39.97], [3.58, 3.18, 39.51], [5.2, 16.57, 38.4], [2.66, 4.05, 37.93], [3.29, 1.47, 37.07], [5.32, 3.12, 36.58], [1.94, 4.78, 36.14], [4.41, 2.99, 34.68], [3.77, 5.56, 35.24], [0.47, -0.64, 30.79], [0.14, 0.89, 33.89], [4.56, 1.46, 31.97]], "largest_force_eV_per_A": 0.046}, "notes_on_the_results": {"warnings": ["The slab of MgAs₄ carries a field, by which its levels are put 0.13 eV higher at the interface than in its middle. The values are less sure for that.", "MgAs₄'s bare levels, and so the dipole, are those of its partly filled plane, and may be far from a real surface's. So may the line-up, where the crystals hardly bond.", "The slab of Ag₂O₃ carries a field, by which its levels are put 0.39 eV lower at the interface than in its middle. The values are less sure for that.", "Alone, the slab of Ag₂O₃ has states deep in its gap, as a face that isn't fully reconstructed does. Its bare levels, the dipole and the work may therefore be far from a real surface's, and so may the line-up where the crystals hardly bond.", "The joined cell has next to no gap in r²SCAN, so the offsets depend on how the states there are filled.", "The joined cell has rearranged, moving an atom of Mg in MgAs₄ by 3.2 Å and an atom of O in Ag₂O₃ by 3.3 Å, and another search could end elsewhere.", "The crystals have begun to react or mix, and the values include that. These atoms have lost at least half of their shortest bonds to their own crystal, and are bonded to the other: 1 As of MgAs₄ (from As to O) and 6 O of Ag₂O₃ (from Ag to As).", "Alone, the slab of MgAs₄ has rearranged, moving an atom of As by 1.4 Å. Its bare levels are that slab's, and the work is measured against it."]}, "run_times": ["structure search with the learned potential PET-MAD and D3 (275 atoms): 1,718 s on 16 vCPUs (AMD EPYC).", "r²SCAN+rVV10 potentials and edges of a bulk crystal in our DFT code, 2 runs (10 to 20 atoms): 9 to 10 s each on 16 vCPUs (AMD EPYC, Intel Xeon).", "HSE06 band edges of a bulk crystal in our DFT code, 2 runs (10 to 20 atoms): 27 to 29 s each on 16 vCPUs (AMD EPYC, Intel Xeon).", "r²SCAN+rVV10 relaxation of a slab in our DFT code, 7 runs (100 to 275 atoms): 290 to 3,686 s each on 16 vCPUs (AMD EPYC, Intel Xeon).", "r²SCAN+rVV10 single point of a slab in our DFT code, 7 runs (100 to 275 atoms): 132 to 772 s each on 16 vCPUs (AMD EPYC, Intel Xeon)."]}